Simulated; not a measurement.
{"formula": "KTi6S8", "space_group": "P-3", "property": "Bader charges", "method": {"name": "r²SCAN, with Bader's analysis of the density", "program": "our DFT code", "known_error": "In our tests on over 100 crystals, our DFT code's and VASP's mean charges of an element differed by 0.01 e in the median, and by about 0.3 e at most, in perchlorates, where our DFT code's match a calculation with all the electrons."}, "notes": ["Sites are numbered by element in the order of the structure's list, and are given only where an element's atoms differ by 0.05 e or more.", "A Bader charge is not an oxidation state: in a salt it's usually smaller, and in an alloy it also counts how the atoms share the space.", "Our own script averages the atoms' charges, and gives any maximum of the density on a bond between two like atoms of a non-metal or metalloid to those atoms.", "Electrons between the atoms, as in an electride, count as an atom's unless the density has a maximum there."], "values": {"mean_charges_e": {"K": 0.86, "Ti": 1.59, "S": -1.3}, "charges_of_unlike_sites_e": {"S1": -1.38, "S2": -1.27}, "mean_basin_volumes_Å3": {"K": 21.7, "Ti": 9.5, "S": 23.5}}, "structure": {"cell": {"a": 9.454, "c": 3.449}, "sites": [["K", "1a", 0, 0, 0], ["Ti", "6g", 0.1351, 0.4895, 0.2495], ["S", "2d", "1/3", "2/3", 0.7497], ["S", "6g", 0.0475, 0.6921, 0.2512]], "relaxed_in": "r²SCAN", "starting_structure": "a guess, made by putting other elements into another crystal's structure, and relaxing or resizing it with learned potentials"}, "ground_state": {"method": "r²SCAN", "program": "our DFT code", "energy_above_hull_meV_per_atom": 0, "magnetic_order": "none"}, "run_times": {"this_property": ["Our DFT code, r²SCAN single point with Bader charges (15 atoms, 324 k-points): 14 s on 16 vCPUs (Intel Xeon)."]}}